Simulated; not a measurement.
{"formula": "BaP2", "space_group": "Pc", "property": "Bader charges", "method": {"name": "r²SCAN+rVV10, with Bader's analysis of the density", "program": "our DFT code", "known_error": "In our tests on over 100 crystals, our DFT code's and VASP's mean charges of an element differed by 0.01 e in the median, and by about 0.3 e at most, in perchlorates, where our DFT code's match a calculation with all the electrons."}, "notes": ["A Bader charge is not an oxidation state: in a salt it's usually smaller, and in an alloy it also counts how the atoms share the space.", "Our own script averages the atoms' charges, and gives any maximum of the density on a bond between two like atoms of a non-metal or metalloid to those atoms."], "caution": "The crystal's structure or ground state is in some doubt; see the notes after the results.", "values": {"mean_charges_e": {"Ba": 1.37, "P": -0.69}, "mean_basin_volumes_Å3": {"Ba": 27.1, "P": 26.4}}, "structure": {"cell": {"a": 6.425, "b": 12.165, "c": 7.712, "beta": 127.36}, "sites": [["Ba", "2a", 0, 0.0887, 0], ["Ba", "2a", 0.2734, 0.2521, 0.6042], ["Ba", "2a", 0.5463, 0.4106, 0.2132], ["P", "2a", 0.0966, 0.4581, 0.2756], ["P", "2a", 0.4494, 0.047, 0.9341], ["P", "2a", 0.5906, 0.1221, 0.4574], ["P", "2a", 0.7056, 0.1424, 0.236], ["P", "2a", 0.8416, 0.3578, -0.0189], ["P", "2a", 0.951, 0.3743, 0.7549]], "relaxed_in": "r²SCAN+rVV10", "starting_structure": "a guess, made by putting other elements into another crystal's structure, and relaxing or resizing it with learned potentials"}, "ground_state": {"method": "r²SCAN+rVV10", "program": "our DFT code", "energy_above_hull_meV_per_atom": 0, "magnetic_order": "none"}, "notes_on_the_results": {"notes": ["The remaining notes are on the crystal's structure and ground state.", "The crystal's relaxation moved far from the starting structure.", "The crystal's structure is within 0.1 Å of space group P2_1/c.", "At its size, the gap in r²SCAN+rVV10 is typically 20 to 40% too narrow, by our tests, and can be under half the real one."]}, "run_times": {"this_property": ["Our DFT code, r²SCAN+rVV10 single point with Bader charges (18 atoms, 84 k-points): 20 s on 16 vCPUs (AMD EPYC)."]}}